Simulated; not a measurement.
{"series": "W clusters on Al(111)", "what_changes": "the number of atoms", "about": "These values are gathered from the members' own records, and the series may have further members that aren't given here. A pair of members is compared in the methods that have both. The methods disagree on it if two put it in opposite orders, each by more than any stated margin, and it's otherwise too close to tell if one is within that margin. Signs are counted likewise. A percentage is null where the mean size is within the margin. Agreement between methods doesn't show that they're right.", "quantities": [{"quantity": "binding of the last atom, against a lone adatom, in eV", "methods_and_checks": ["Slab DFT in our DFT code, on the lowest flat and heaped clusters that a search with learned potentials and DFT found. Each semilocal method relaxed those, and any hybrid's or VASP's values are single points. A positive binding is a gain. One that breaks or much stretches a bond of the slab counts as reacted, and is used only where no other was found, or where most clusters react. A cluster is heaped if an atom sits on top of others, or stands over 1.2 Å above one and clearly further from the slab, so an upright one counts. Any other is called flat, and can be tilted, puckered or even three-dimensional. Either may be a saddle. This method missed our own marks against measurements. In r²SCAN+rVV10, dimers' binding on metals had a median error of 47% (0.09 eV; always guessing the measured median gives 34%), too strong in 6 of 14, with the right sign in 10 of 11 changes over 0.1 eV. Lone atoms' binding, nearly all on metals, had a median error of 26% (0.53 eV; always guessing the measured median gives 15%), too strong in 21 of 26, with the right sign in 48 of 62 changes over 0.1 eV. Whether the flat cluster of six is the lower gave the observed wetting in 50 of 59 pairs, and wrongly said 'wets' in 9 and 'does not wet' in 0, while guessing that metals alone are wetted gets 50. No nitride, silica or passivated face was among these. The search can miss a form's lowest cluster, and the slab, its mesh or a sheet's cell can be too small. A search of twice the effort from another seed, on 25 random pairs whose surface mostly stays intact, ended over 0.1 eV lower for 8 of 129 structures and as much higher for 1 (by at most 1.2 eV, or 11% of that one's binding against free atoms). It found 6 forms that the first hadn't, and missed 3. With a denser mesh (and a metal one layer thicker) or a wider sheet, the binding per atom of 12 clusters of four against free atoms moved by at most 0.09 eV (2%). Heaped less flat moved by at most 0.11 eV (10% of its mean size), but for one case whose new search missed the lowest heap, by 2.0 eV."], "members": [{"member": "2 atoms", "note": "Its own record lists doubts.", "r²SCAN+rVV10": 2.71, "RPBE": 2.5, "PBEsol": 2.75}, {"member": "3 atoms", "note": "Its own record lists doubts.", "r²SCAN+rVV10": 2.75, "RPBE": 2.39, "PBEsol": 2.62}, {"member": "4 atoms", "note": "A reacted structure lies 4.4 eV lower in r²SCAN+rVV10. Its own record lists doubts.", "r²SCAN+rVV10": 2.46, "RPBE": 2.16, "PBEsol": 2.39}, {"member": "5 atoms", "note": "A reacted structure lies 4.6 eV lower in r²SCAN+rVV10. Its own record lists doubts.", "r²SCAN+rVV10": 2.68, "RPBE": 2.43, "PBEsol": 2.66}, {"member": "6 atoms", "note": "A reacted structure lies 5.2 eV lower in r²SCAN+rVV10. Its own record lists doubts.", "r²SCAN+rVV10": 2.99, "PBEsol": 2.96}], "agreement": {"margin": 0.05, "all methods": {"on_each_member's_sign": {"agree": 5, "disagree": 0}, "on_each_pair's_order": {"agree": 7, "disagree": 0, "too_close_to_tell": 3}}, "PBEsol against r²SCAN+rVV10": {"on_each_member's_sign": {"agree": 5, "disagree": 0}, "on_each_pair's_order": {"agree": 7, "disagree": 0, "too_close_to_tell": 3}, "mean_difference": -0.042, "mean_absolute_difference_as_percent_of_the_mean_size": 2.1, "mean_absolute_difference_in_changes_between_members_as_percent_of_their_mean_size": 34.5}, "RPBE against r²SCAN+rVV10": {"on_each_member's_sign": {"agree": 4, "disagree": 0}, "on_each_pair's_order": {"agree": 3, "disagree": 0, "too_close_to_tell": 3}, "mean_difference": -0.28, "mean_absolute_difference_as_percent_of_the_mean_size": 10.6, "mean_absolute_difference_in_changes_between_members_as_percent_of_their_mean_size": 55.6}}}, {"quantity": "energy per atom over the bulk metal, in eV", "methods_and_checks": ["Slab DFT in our DFT code, on the lowest flat and heaped clusters that a search with learned potentials and DFT found. Each semilocal method relaxed those, and any hybrid's or VASP's values are single points. A positive binding is a gain. One that breaks or much stretches a bond of the slab counts as reacted, and is used only where no other was found, or where most clusters react. A cluster is heaped if an atom sits on top of others, or stands over 1.2 Å above one and clearly further from the slab, so an upright one counts. Any other is called flat, and can be tilted, puckered or even three-dimensional. Either may be a saddle. This method missed our own marks against measurements. In r²SCAN+rVV10, dimers' binding on metals had a median error of 47% (0.09 eV; always guessing the measured median gives 34%), too strong in 6 of 14, with the right sign in 10 of 11 changes over 0.1 eV. Lone atoms' binding, nearly all on metals, had a median error of 26% (0.53 eV; always guessing the measured median gives 15%), too strong in 21 of 26, with the right sign in 48 of 62 changes over 0.1 eV. Whether the flat cluster of six is the lower gave the observed wetting in 50 of 59 pairs, and wrongly said 'wets' in 9 and 'does not wet' in 0, while guessing that metals alone are wetted gets 50. No nitride, silica or passivated face was among these. The search can miss a form's lowest cluster, and the slab, its mesh or a sheet's cell can be too small. A search of twice the effort from another seed, on 25 random pairs whose surface mostly stays intact, ended over 0.1 eV lower for 8 of 129 structures and as much higher for 1 (by at most 1.2 eV, or 11% of that one's binding against free atoms). It found 6 forms that the first hadn't, and missed 3. With a denser mesh (and a metal one layer thicker) or a wider sheet, the binding per atom of 12 clusters of four against free atoms moved by at most 0.09 eV (2%). Heaped less flat moved by at most 0.11 eV (10% of its mean size), but for one case whose new search missed the lowest heap, by 2.0 eV."], "members": [{"member": "2 atoms", "note": "Its own record lists doubts.", "r²SCAN+rVV10": 3.34, "RPBE": 2.79, "PBEsol": 3.11}, {"member": "3 atoms", "note": "Its own record lists doubts.", "r²SCAN+rVV10": 2.88, "RPBE": 2.41, "PBEsol": 2.69}, {"member": "4 atoms", "note": "A reacted structure lies 4.4 eV lower in r²SCAN+rVV10. Its own record lists doubts.", "r²SCAN+rVV10": 2.72, "RPBE": 2.28, "PBEsol": 2.54}, {"member": "5 atoms", "note": "A reacted structure lies 4.6 eV lower in r²SCAN+rVV10. Its own record lists doubts.", "r²SCAN+rVV10": 2.58, "RPBE": 2.14, "PBEsol": 2.4}, {"member": "6 atoms", "note": "A reacted structure lies 5.2 eV lower in r²SCAN+rVV10. Its own record lists doubts.", "r²SCAN+rVV10": 2.44, "PBEsol": 2.25}], "agreement": {"margin": 0.04, "all methods": {"on_each_member's_sign": {"agree": 5, "disagree": 0}, "on_each_pair's_order": {"agree": 10, "disagree": 0}}, "PBEsol against r²SCAN+rVV10": {"on_each_member's_sign": {"agree": 5, "disagree": 0}, "on_each_pair's_order": {"agree": 10, "disagree": 0}, "mean_difference": -0.194, "mean_absolute_difference_as_percent_of_the_mean_size": 6.9, "mean_absolute_difference_in_changes_between_members_as_percent_of_their_mean_size": 5.2}, "RPBE against r²SCAN+rVV10": {"on_each_member's_sign": {"agree": 4, "disagree": 0}, "on_each_pair's_order": {"agree": 6, "disagree": 0}, "mean_difference": -0.475, "mean_absolute_difference_as_percent_of_the_mean_size": 16.5, "mean_absolute_difference_in_changes_between_members_as_percent_of_their_mean_size": 14.8}}}, {"quantity": "heaped less flat, for the whole cluster (positive if flat is lower), in eV", "methods_and_checks": ["Slab DFT in our DFT code, on the lowest flat and heaped clusters that a search with learned potentials and DFT found. Each semilocal method relaxed those, and any hybrid's or VASP's values are single points. A positive binding is a gain. One that breaks or much stretches a bond of the slab counts as reacted, and is used only where no other was found, or where most clusters react. A cluster is heaped if an atom sits on top of others, or stands over 1.2 Å above one and clearly further from the slab, so an upright one counts. Any other is called flat, and can be tilted, puckered or even three-dimensional. Either may be a saddle. This method missed our own marks against measurements. In r²SCAN+rVV10, dimers' binding on metals had a median error of 47% (0.09 eV; always guessing the measured median gives 34%), too strong in 6 of 14, with the right sign in 10 of 11 changes over 0.1 eV. Lone atoms' binding, nearly all on metals, had a median error of 26% (0.53 eV; always guessing the measured median gives 15%), too strong in 21 of 26, with the right sign in 48 of 62 changes over 0.1 eV. Whether the flat cluster of six is the lower gave the observed wetting in 50 of 59 pairs, and wrongly said 'wets' in 9 and 'does not wet' in 0, while guessing that metals alone are wetted gets 50. No nitride, silica or passivated face was among these. The search can miss a form's lowest cluster, and the slab, its mesh or a sheet's cell can be too small. A search of twice the effort from another seed, on 25 random pairs whose surface mostly stays intact, ended over 0.1 eV lower for 8 of 129 structures and as much higher for 1 (by at most 1.2 eV, or 11% of that one's binding against free atoms). It found 6 forms that the first hadn't, and missed 3. With a denser mesh (and a metal one layer thicker) or a wider sheet, the binding per atom of 12 clusters of four against free atoms moved by at most 0.09 eV (2%). Heaped less flat moved by at most 0.11 eV (10% of its mean size), but for one case whose new search missed the lowest heap, by 2.0 eV."], "members": [{"member": "4 atoms", "note": "A reacted structure lies 4.4 eV lower in r²SCAN+rVV10. Its own record lists doubts.", "r²SCAN+rVV10": 1.04, "RPBE": 0.68, "PBEsol": 0.87}, {"member": "5 atoms", "note": "A reacted structure lies 4.6 eV lower in r²SCAN+rVV10. Its own record lists doubts.", "r²SCAN+rVV10": 0.09, "RPBE": -0.03, "PBEsol": 0.08}, {"member": "6 atoms", "note": "A reacted structure lies 5.2 eV lower in r²SCAN+rVV10. Its own record lists doubts.", "r²SCAN+rVV10": -0.34, "PBEsol": -0.27}], "agreement": {"margin": 0.05, "all methods": {"on_each_member's_sign": {"agree": 2, "disagree": 0, "too_close_to_tell": 1}, "on_each_pair's_order": {"agree": 3, "disagree": 0}}, "PBEsol against r²SCAN+rVV10": {"on_each_member's_sign": {"agree": 3, "disagree": 0}, "on_each_pair's_order": {"agree": 3, "disagree": 0}, "mean_difference": -0.0367, "mean_absolute_difference_as_percent_of_the_mean_size": 17.0, "mean_absolute_difference_in_changes_between_members_as_percent_of_their_mean_size": 17.4}, "RPBE against r²SCAN+rVV10": {"on_each_member's_sign": {"agree": 1, "disagree": 0, "too_close_to_tell": 1}, "on_each_pair's_order": {"agree": 1, "disagree": 0}, "mean_difference": -0.24, "mean_absolute_difference_as_percent_of_the_mean_size": 42.5, "mean_absolute_difference_in_changes_between_members_as_percent_of_their_mean_size": 25.3}}}]}